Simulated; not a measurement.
{"property": "nucleation of a metal on a surface: a small cluster, flat against heaped", "metal": "Au", "atoms": 5, "substrate": "bare ZrN(100)", "series": ["Au clusters on bare ZrN(100), by the number of atoms", "Clusters of 5 atoms on bare ZrN(100), by the metal", "Clusters of 5 Au atoms, by the substrate"], "slab": "The slab was cut from the bulk crystal, with 4 atomic layers. The lowest 2 are held at the bulk's places. Its cell has 104 atoms. ", "method": "Plane-wave PAW DFT, with a dipole correction, a 3×3 k-mesh and 0.15 eV of Gaussian smearing, from which the energies are extrapolated to none. r²SCAN+rVV10 (cutoff 510 eV) chose the structures. RPBE (510 eV) and PBEsol (510 eV) relaxed those again wherever they give a value, with no wider search. All are on r²SCAN+rVV10's lattice. In the DFT code each final energy had a search for lower electronic states with collinear spins, which doesn't try every magnetic order. There is no spin–orbit, zero-point or thermal term, and no vibrations were calculated. The free atom is in each method's lowest state, which needn't be the real atom's.", "search": "The learned potentials PET-MAD-S v1.6.0 and PET-OMat-S v1.0.0 (with D3) and a third one relaxed 510 random, grown and altered starts, and any that split or came within 4.3 Å of its periodic image was dropped. r²SCAN+rVV10 at 450 eV on a 2×2 k-mesh shifted off Γ began to relax 22 of their low structures, and went on with 7, of which 4 had the full settings. A potential also chose some of the relaxations' steps, but every structure here ends on DFT's own forces (at most 0.06 eV/Å, or 0.08 in the other relaxed methods).", "definitions": "A cluster is heaped if an atom sits on top of others, or stands over 1.2 Å above one and clearly further from the slab, so an upright one counts. Any other is called flat, and can be tilted, puckered or even three-dimensional. Either may be a saddle. One under which a bond of the slab has parted counts apart, as reacted. Reactions, alloying and defects weren't searched for. But for their difference, the energies are of the lower of flat and heaped, and a positive binding is a gain.", "known_errors": "This method missed our own marks against measurements. In r²SCAN+rVV10, dimers' binding on metals had a median error of 47% (0.09 eV; always guessing the measured median gives 34%), too strong in 6 of 14, with the right sign in 10 of 11 changes over 0.1 eV. Lone atoms' binding, nearly all on metals, had a median error of 26% (0.53 eV; always guessing the measured median gives 15%), too strong in 21 of 26, with the right sign in 48 of 62 changes over 0.1 eV. Whether the flat cluster of six is the lower gave the observed wetting in 50 of 59 pairs, and wrongly said 'wets' in 9 and 'does not wet' in 0, while guessing that metals alone are wetted gets 50. No nitride, silica or passivated face was among these. A search of twice the effort from another seed, on 25 random pairs of this sort, ended over 0.1 eV lower for 8 of 129 structures and as much higher for 1 (by at most 1.2 eV, or 11% of that one's binding against free atoms). It found 6 forms that the first hadn't, and missed 3. With a denser mesh (and a metal one layer thicker) or a wider sheet, the binding per atom of 12 clusters of four against free atoms moved by at most 0.09 eV (2%). Heaped less flat moved by at most 0.11 eV (10% of its mean size), but for one case whose new search missed the lowest heap, by 2.0 eV.", "doubts": ["Some of these results are doubtful; see the notes after them."], "energies_eV": {"heaped less flat, for the whole cluster (positive if flat is lower)": {"r²SCAN+rVV10": 0.51, "RPBE": 0.87, "PBEsol": 0.71}, "binding per atom, against lone adatoms": {"r²SCAN+rVV10": 0.07, "RPBE": -0.07, "PBEsol": 0.14}, "binding of the last atom, against a lone adatom": {"r²SCAN+rVV10": -0.02, "RPBE": -0.02, "PBEsol": 0.37}, "energy per atom over the bulk metal": {"r²SCAN+rVV10": 0.23, "RPBE": -0.11, "PBEsol": 0.36}, "binding per atom, against free atoms": {"r²SCAN+rVV10": 3.59, "RPBE": 2.57, "PBEsol": 3.37}, "binding against two clusters, of 3 and 2 atoms": {"r²SCAN+rVV10": 0.1, "RPBE": 0.07, "PBEsol": 0.5}}, "agreement_on_the_sign": {"heaped less flat, for the whole cluster (positive if flat is lower)": "all 3 methods agree", "binding per atom, against lone adatoms": "the methods disagree"}, "structures_in_r²SCAN+rVV10": {"surface_cell_ang": [[11.67, 0.0], [0.0, 11.67]], "flat": {"shape": "planar", "raised_atoms": 0, "distances_between_neighbours_ang": [2.6, 2.6, 2.67, 2.68], "each_atom's_nearest_in_the_slab_ang": ["Zr 2.87, Zr 3.03, N 3.05, N 3.10", "Zr 2.83, N 2.96", "Zr 2.96, Zr 2.99, N 3.09, N 3.18", "N 2.84, Zr 2.95, Zr 3.04", "Zr 2.73"], "heights_over_the_clean_slab's_highest_atom_but_H_ang": [2.44, 2.55, 2.53, 2.46, 2.68], "largest_move_of_a_slab_atom_but_H_ang": 0.2, "bader_charge_e": -2.22, "atoms'_Hirshfeld_moments_muB": [0.0, 0.0, 0.0, 0.0, 0.0], "moment_of_the_cell_muB": 0.0, "work_function_eV": 3.82, "binding_within_the_cluster_lifted_off_and_frozen_eV": 7.12, "binding_of_that_frozen_cluster_to_the_slab_eV": 10.82, "distance_to_its_periodic_image_ang": 5.4, "atoms_from_its_middle_ang": ["Au 2.73 -4.44 -0.09", "Au 0.94 -2.44 0.02", "Au -0.29 -0.16 0.00", "Au -1.26 2.26 -0.07", "Au -2.12 4.78 0.15"], "nearest_slab_atoms_ang": ["Zr -2.57 5.12 -2.53", "Zr 1.01 -1.16 -2.50", "N -2.16 2.88 -2.70", "Zr 1.93 -5.66 -2.56", "Zr -1.67 0.63 -2.50", "N 1.45 -3.41 -2.73", "Zr 3.70 -2.98 -2.57", "Zr 0.12 3.32 -2.57", "N 4.20 -5.24 -2.64", "N 0.61 1.09 -2.68", "N -1.26 -1.63 -2.65", "N -0.30 5.58 -2.60"]}, "heaped": {"shape": "three-dimensional", "raised_atoms": 1, "distances_between_neighbours_ang": [2.74, 2.74, 2.74, 2.74, 2.96, 2.96], "each_atom's_nearest_in_the_slab_ang": ["Zr 4.05", "Zr 2.78, Zr 2.90, N 3.01, N 3.16", "Zr 2.78, Zr 2.89, N 3.01, N 3.16", "Zr 2.78, Zr 2.90, N 3.02, N 3.15", "Zr 2.78, Zr 2.90, N 3.02, N 3.16"], "heights_over_the_clean_slab's_highest_atom_but_H_ang": [3.85, 2.41, 2.41, 2.41, 2.41], "largest_move_of_a_slab_atom_but_H_ang": 0.29, "bader_charge_e": -2.71, "atoms'_Hirshfeld_moments_muB": [0.0, 0.0, 0.0, 0.0, 0.0], "moment_of_the_cell_muB": 0.0, "work_function_eV": 4.21, "binding_within_the_cluster_lifted_off_and_frozen_eV": 7.72, "binding_of_that_frozen_cluster_to_the_slab_eV": 9.72, "distance_to_its_periodic_image_ang": 7.0, "atoms_from_its_middle_ang": ["Au 0.00 0.00 1.15", "Au -0.23 2.32 -0.29", "Au 0.23 -2.32 -0.29", "Au -2.23 -0.67 -0.29", "Au 2.23 0.67 -0.29"], "nearest_slab_atoms_ang": ["Zr -3.14 -1.78 -2.67", "Zr 3.15 1.78 -2.67", "Zr 0.43 3.60 -2.67", "Zr -0.43 -3.60 -2.67", "Zr 1.36 -0.91 -2.55", "Zr -1.36 0.91 -2.55", "N -0.86 -1.29 -2.90", "N 0.86 1.29 -2.90", "N -3.63 0.51 -2.85", "N 3.63 -0.51 -2.85", "N -1.87 3.16 -2.85", "N 1.87 -3.16 -2.85"]}}, "lone_adatom": {"binding_against_the_free_atom_eV": {"r²SCAN+rVV10": 3.52, "RPBE": 2.64, "PBEsol": 3.23}, "in_r²SCAN+rVV10": {"each_atom's_nearest_in_the_slab_ang": ["Zr 2.91, Zr 2.91, N 3.04, N 3.04"], "heights_over_the_clean_slab's_highest_atom_but_H_ang": [2.4], "largest_move_of_a_slab_atom_but_H_ang": 0.15, "bader_charge_e": -0.73, "atoms'_Hirshfeld_moments_muB": [0.0], "moment_of_the_cell_muB": 0.0, "work_function_eV": 2.89}}, "free_atom's_unpaired_electrons": {"r²SCAN+rVV10": 1.0, "RPBE": 1.0, "PBEsol": 1.0}, "bulk_metal_cohesive_energy_eV": {"r²SCAN+rVV10": 3.82, "RPBE": 2.46, "PBEsol": 3.73}, "clean_slab_in_r²SCAN+rVV10": {"work_function_eV": 2.29}, "other_runs": "Those of the lone adatom, the clean slab and the other references are in this pair's record of two atoms, and each smaller cluster's in its own.", "notes_on_the_results": {"doubts": ["With 5 Au a learned potential gave a lower structure that came too near its periodic image, such as an endless chain, so a larger cell may hold a lower and longer shape.", "The program questioned the state or energy of the heaped cluster of 4 in r²SCAN+rVV10 (density_in_vacuum), the heaped cluster of 4 in RPBE (density_in_vacuum), the heaped cluster in r²SCAN+rVV10 (density_in_vacuum) and the heaped cluster in RPBE (density_in_vacuum)."]}, "run_times": ["relaxations with a learned potential, and not DFT, 5 runs (109 atoms): 1 to 14 s each on one shared H100.", "search for a cluster's structures on the learned potential PET-MAD-S v1.6.0 (109 atoms): 485 s on 8 vCPUs (AMD EPYC).", "search for a cluster's structures on the learned potential PET-OMat-S v1.0.0 (109 atoms): 613 s on 8 vCPUs (AMD EPYC).", "r²SCAN+rVV10 points of a first look at a cluster, in the DFT code, 8 runs (109 atoms): 94 to 263 s each on 8 vCPUs (AMD EPYC, AMD EPYC 9755, Intel Xeon).", "r²SCAN+rVV10 points of a first look at a cluster (first steps chosen on PET-MAD-S v1.6.0, corrected to them), in the DFT code, 8 runs (109 atoms): 117 to 366 s each on 8 vCPUs (AMD EPYC, AMD EPYC 9755, Intel Xeon).", "r²SCAN+rVV10 points of a first look at a cluster (first steps chosen on PET-OMat-S v1.0.0, corrected to them), in the DFT code, 6 runs (109 atoms): 210 to 421 s each on 8 vCPUs (AMD EPYC, Intel Xeon).", "r²SCAN+rVV10 points that relax a cluster (first steps chosen on PET-OMat-S v1.0.0, corrected to them), in the DFT code, 2 runs (109 atoms): 234 to 641 s each on 8 vCPUs (AMD EPYC, Intel Xeon).", "r²SCAN+rVV10 points that relax a cluster, with the search for lower states (first steps chosen on PET-OMat-S v1.0.0, corrected to them), in the DFT code, 2 runs (109 atoms): 1,421 to 1,724 s each on 32 vCPUs (AMD EPYC 9755).", "r²SCAN+rVV10 points that relax a cluster, with the search for lower states (first steps chosen on PET-MAD-S v1.6.0, corrected to them), in the DFT code (109 atoms): 1,691 s on 32 vCPUs (AMD EPYC 9755).", "r²SCAN+rVV10 points that relax a cluster, with the search for lower states, in the DFT code (109 atoms): 1,356 s on 32 vCPUs (AMD EPYC).", "RPBE points that relax a cluster, with the search for lower states (first steps chosen on PET-OMat-S v1.0.0, corrected to them), in the DFT code (109 atoms): 599 s on 32 vCPUs (AMD EPYC).", "PBEsol points that relax a cluster, with the search for lower states (first steps chosen on PET-OMat-S v1.0.0, corrected to them), in the DFT code (109 atoms): 671 s on 32 vCPUs (AMD EPYC 9755).", "r²SCAN+rVV10 single points of a cluster lifted off its slab, with the search for lower states, in the DFT code, 2 runs (5 atoms): 266 to 345 s each on 8 vCPUs (Intel Xeon).", "RPBE points that relax a cluster, with the search for lower states, in the DFT code (109 atoms): 410 s on 32 vCPUs (AMD EPYC).", "PBEsol points that relax a cluster, with the search for lower states, in the DFT code (109 atoms): 544 s on 32 vCPUs (AMD EPYC 9755)."]}